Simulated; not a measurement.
{"material": "R-3m SrCN₂(01-12) on R-3 CaSnO₃(10-14)", "family": "junctions of semiconductors and insulators", "design": {"substrate": "CaSnO3 R-3", "film": "SrCN2", "fit": 1}, "method": "One abrupt interface between two stoichiometric slabs in vacuum, at 0 K, with the film strained to the substrate. Indices are on the axes of each space group's standard setting. Each crystal was relaxed beforehand in r²SCAN+rVV10 in VASP. The learned potential PET-MAD ranked its faces and endings, and with D3 chose the arrangement, and but for magnetic metals and some other magnets set the film's thinning and inner displacements and each slab's far face, which DFT holds as they are. r²SCAN+rVV10 in our DFT code (PAW, 480 eV, dipole correction) relaxed up to 6 Å on each side of the interface, and the same atoms of each slab alone, for up to three pairs of endings. The values are those of the pair with the highest work of separation less the cost of its two cuts, which is the potential's less what the bare slabs gain in DFT. Band edges are those of the unstrained bulk crystals in HSE06, plus any spin–orbit shift from r²SCAN in VASP, lined up by the atoms' potentials in each slab's middle, and followed to the interface along any field there.", "check_against_measurements": {"summary": "The valence offsets were compared with published measurements on 103 pairs, whatever face was measured, and the conduction offsets on 40, many of them derived from measured gaps. They were 0.91 and 0.93 eV off (root mean square). Half of the valence offsets were within 0.38 eV, but 19 missed by over 1 eV, and the worst by 3.9 eV. Sorted afterwards, those with a face that is said to be made neutral by a partly filled plane, or with a warning of a field, did no better than predicting no change, and those with a gap of over 6 eV were about 1.2 eV off. The work and the dipole are unchecked. About a fifth of the library was added after this comparison: most of its magnets, ordered alloys and semimetals, every crystal of over 24 atoms, and those with Pr, Nd or a noble gas.", "properties": {"valence offset": {"bar": "missed, with a mean error in a change of 0.92 eV, against a bar of 0.35 and 1.76 for predicting no change", "least_change_taken_as_resolved": "0.95 eV"}, "conduction offset": {"bar": "missed, with a mean error in a change of 0.70 eV, against a bar of 0.35 and 1.42 for predicting no change", "least_change_taken_as_resolved": "0.95 eV"}}}, "known_limit": "Our DFT code often warns that a k-mesh, which is shifted off Γ, lacks the crystal's symmetry. For 107 bulk crystals with that warning, the HSE06 gaps were within 0.1 eV of VASP's. Its effect on the slabs is untested.", "warnings": ["Nothing tests how far the two crystals would react in time, or whether this interface could be grown. Other faces, endings or oxygen contents can give very different values."], "substrate": {"formula": "CaSnO3", "space_group": "R-3", "lattice_lengths_A": [5.504, 5.504, 15.254], "face": "(10-14)", "cells_in_the_ending": 1, "outer_planes_before_relaxing": "O, SnO₂ at 0.8 Å, Ca at 1.1 Å, CaSn at 1.5 Å", "on_the_relaxed_bare_face": "each element's outermost atom lies at a depth of 0.0 Å for O, 1.0 Å for Sn and 1.1 Å for Ca", "hse06_gap_eV": 4.8, "r2scan_rvv10_gap_without_spin_orbit_coupling_eV": 3.74, "spin_orbit_coupling_included": true, "bare_ionisation_energy_eV": 7.89, "bare_electron_affinity_eV": 3.09}, "film": {"formula": "SrCN2", "space_group": "R-3m", "lattice_lengths_A": [3.952, 3.952, 15.122], "face": "(01-12)", "cells_in_the_ending": 1, "outer_planes_before_relaxing": "N, SrC at 0.5 Å, N at 1.0 Å", "on_the_relaxed_bare_face": "each element's outermost atom lies at a depth of 0.0 Å for N, 0.3 Å for C and 0.4 Å for Sr", "note": "The lattice lengths are the unstrained crystal's, and the bare levels the strained film's.", "hse06_gap_eV": 4.41, "r2scan_rvv10_gap_without_spin_orbit_coupling_eV": 3.46, "spin_orbit_coupling_included": true, "bare_ionisation_energy_eV": 5.08, "bare_electron_affinity_eV": 0.67}, "fit": "2 cells of SrCN₂(01-12) on 1 of CaSnO₃(10-14), with [01-1-1] along [1-210], in 44.8 Å² and 118 atoms; the film is strained by +3.0% and −0.5% in the plane and +0.8% along its normal", "values": {"valence_offset_eV": 1.6, "conduction_offset_eV": 1.2, "work_of_separation_J_per_m2": 1.16, "shortest_distance_across_A": 2.31, "interface_dipole_eV": -1.22, "alignment": "staggered (type II), with the lower conduction edge in CaSnO₃ and the higher valence edge in SrCN₂"}, "standard_errors": {}, "definitions": {"valence_offset_eV": "The film's valence edge less the substrate's.", "conduction_offset_eV": "The film's conduction edge less the substrate's.", "work_of_separation_J_per_m2": "The energy to part the interface into two relaxed slabs, with the film still strained.", "shortest_distance_across_A": "The shortest distance between an atom of the substrate and one of the film.", "interface_dipole_eV": "How far joining raises the film's levels against the substrate's, from where a common vacuum level puts them."}, "search": ["the learned potential PET-MAD, with D3's dispersion, relaxed 32 placings, and has a work of separation of 1.21 J/m² for this one", "CaSnO₃ ends, before relaxing and in one cell of its face, in O, SnO₂ at 0.8 Å, Ca at 1.1 Å, CaSn at 1.5 Å", "SrCN₂ ends, before relaxing and in one cell of its face, in N, SrC at 0.5 Å, N at 1.0 Å"], "other_endings": [], "bonding": "shortest distance across 2.31 Å (N–Sn, the film's atom first); contacts within 1.17 times their covalent radii and 0.7 Å of both atoms' shortest: N–Sn 2.2 per nm² at 2.31 Å, Sr–O 4.5 per nm² at 2.35–2.49 Å, N–Ca 2.2 per nm² at 2.52 Å", "structure": {"cell_A": [[5.504, 0.0, 0.0], [0.0, 8.139, 0.0], [0.0, 0.0, 51.2]], "symbols": "O O O Sn Ca Ca Sn O O O O O O Sn Ca Ca Sn O O O O O O Sn Ca Ca Sn O O O O O O Sn Ca Ca Sn O O O O O O Sn Ca Ca Sn O O O O O O Sn Ca Ca Sn O O O O O O Sn Ca Ca Sn O O O N Sr C N N Sr C N N Sr C N N Sr C N N Sr C N N Sr C N N Sr C N N Sr C N N Sr C N N Sr C N N Sr C N N Sr C N", "substrate_atoms": 70, "positions_from_the_learned_potential_A": [[3.83, 0.21, 6.53], [5.06, 5.6, 7.15], [0.91, 1.28, 7.24], [5.43, 7.57, 7.5], [5.49, 3.33, 7.61], [2.92, 5.33, 7.91], [2.73, 0.9, 8.05], [1.75, 7.17, 8.38], [3.36, 2.91, 8.25], [4.33, 8.09, 9.15], [1.13, 4.16, 9.38], [2.09, 1.3, 10.05], [3.7, 5.09, 10.1], [2.74, 3.21, 10.32], [2.74, 7.13, 10.59], [0.01, 0.78, 10.85], [0.0, 4.69, 11.03], [4.54, 2.82, 11.24], [0.66, 6.6, 11.34], [1.63, 3.71, 11.99], [3.88, 7.91, 12.37], [4.84, 5.01, 13.03], [0.96, 0.67, 13.09], [0.0, 6.93, 13.32], [0.0, 2.7, 13.52], [2.75, 4.5, 13.82], [2.75, 0.27, 14.02], [1.79, 6.53, 14.25], [3.42, 2.19, 14.31], [4.38, 7.43, 14.97], [1.12, 3.49, 15.35], [2.09, 0.59, 16.01], [3.71, 4.39, 16.07], [2.75, 2.51, 16.3], [2.75, 6.43, 16.49], [0.0, 0.08, 16.8], [5.5, 3.99, 16.99], [4.54, 2.11, 17.22], [0.67, 5.91, 17.29], [1.63, 3.01, 17.94], [3.88, 7.21, 18.33], [4.84, 4.31, 18.99], [0.96, 8.11, 19.05], [0.0, 6.23, 19.28], [0.0, 2.01, 19.47], [2.75, 3.8, 19.78], [2.75, 7.71, 19.97], [1.79, 5.83, 20.2], [3.42, 1.5, 20.26], [4.38, 6.73, 20.92], [1.12, 2.8, 21.3], [2.1, 8.04, 21.96], [3.7, 3.7, 22.04], [2.75, 1.82, 22.25], [2.77, 5.74, 22.5], [0.02, 7.51, 22.69], [0.0, 3.3, 22.94], [4.57, 1.41, 23.14], [0.64, 5.23, 23.17], [1.64, 2.32, 23.91], [3.94, 6.61, 24.24], [4.88, 3.58, 24.97], [1.03, 7.46, 24.97], [0.04, 5.58, 25.18], [5.42, 1.22, 25.27], [2.77, 3.1, 25.75], [2.8, 7.02, 25.96], [1.86, 5.14, 25.91], [3.47, 0.8, 26.27], [4.42, 6.0, 26.78], [1.35, 5.19, 44.67], [5.34, 3.15, 44.3], [2.52, 1.12, 44.34], [3.71, 1.12, 43.97], [5.44, 3.16, 41.74], [3.81, 1.12, 41.32], [1.06, 3.16, 41.26], [2.19, 3.15, 40.78], [4.09, 5.25, 38.72], [2.43, 3.11, 38.16], [5.18, 1.07, 38.16], [0.77, 0.96, 37.61], [2.69, 3.21, 35.58], [1.03, 1.07, 35.02], [3.78, 3.11, 35.02], [4.87, 3.0, 34.46], [1.28, 5.08, 32.4], [5.16, 3.04, 31.85], [2.39, 1.02, 31.9], [3.5, 1.01, 31.37], [5.34, 3.03, 29.13], [3.67, 0.97, 28.76], [0.97, 3.01, 28.64], [2.1, 2.97, 28.17], [1.35, 1.12, 44.67], [5.34, 7.22, 44.3], [2.52, 5.19, 44.34], [3.71, 5.19, 43.97], [5.44, 7.23, 41.74], [3.81, 5.19, 41.32], [1.06, 7.23, 41.26], [2.19, 7.22, 40.78], [4.09, 1.18, 38.72], [2.43, 7.18, 38.16], [5.18, 5.14, 38.16], [0.77, 5.03, 37.61], [2.69, 7.28, 35.58], [1.03, 5.14, 35.02], [3.78, 7.18, 35.02], [4.87, 7.07, 34.46], [1.28, 1.04, 32.41], [5.15, 7.13, 31.9], [2.4, 5.09, 31.91], [3.52, 5.09, 31.4], [5.45, 7.18, 29.34], [3.67, 5.07, 28.8], [0.98, 7.14, 28.7], [2.08, 7.12, 28.13]], "relaxed_positions_A": [[3.83, 0.21, 6.53], [5.06, 5.6, 7.15], [0.91, 1.28, 7.24], [5.43, 7.57, 7.5], [5.49, 3.33, 7.61], [2.92, 5.33, 7.91], [2.73, 0.9, 8.05], [1.75, 7.17, 8.38], [3.36, 2.91, 8.25], [4.33, 8.09, 9.15], [1.13, 4.16, 9.38], [2.09, 1.3, 10.05], [3.7, 5.09, 10.1], [2.74, 3.21, 10.32], [2.74, 7.13, 10.59], [0.01, 0.78, 10.85], [0.0, 4.69, 11.03], [4.54, 2.82, 11.24], [0.66, 6.6, 11.34], [1.63, 3.71, 11.99], [3.88, 7.91, 12.37], [4.84, 5.01, 13.03], [0.96, 0.67, 13.09], [0.0, 6.93, 13.32], [0.0, 2.7, 13.52], [2.75, 4.5, 13.82], [2.75, 0.27, 14.02], [1.79, 6.53, 14.25], [3.42, 2.19, 14.31], [4.38, 7.43, 14.97], [1.12, 3.49, 15.35], [2.09, 0.59, 16.01], [3.71, 4.39, 16.07], [2.75, 2.51, 16.3], [2.75, 6.43, 16.49], [0.0, 0.08, 16.8], [5.5, 3.99, 16.99], [4.54, 2.11, 17.22], [0.67, 5.91, 17.29], [1.63, 3.01, 17.94], [3.88, 7.21, 18.33], [4.84, 4.31, 18.99], [0.96, 8.11, 19.05], [0.0, 6.23, 19.28], [0.0, 2.01, 19.47], [2.75, 3.8, 19.78], [2.75, 7.71, 19.97], [1.79, 5.83, 20.2], [3.42, 1.5, 20.26], [4.38, 6.73, 20.92], [1.12, 2.8, 21.3], [2.1, 8.04, 21.96], [3.71, 3.69, 22.05], [2.75, 1.82, 22.25], [2.77, 5.74, 22.49], [0.02, 7.51, 22.69], [0.01, 3.3, 22.95], [4.57, 1.41, 23.14], [0.64, 5.22, 23.18], [1.64, 2.33, 23.91], [3.94, 6.61, 24.24], [4.88, 3.59, 24.98], [1.03, 7.46, 24.98], [0.04, 5.58, 25.18], [5.43, 1.22, 25.27], [2.77, 3.1, 25.75], [2.8, 7.02, 25.94], [1.87, 5.14, 25.92], [3.47, 0.8, 26.26], [4.41, 6.01, 26.77], [1.32, 5.18, 44.63], [5.31, 3.15, 44.26], [2.5, 1.12, 44.29], [3.68, 1.12, 43.93], [5.42, 3.16, 41.7], [3.79, 1.12, 41.27], [1.04, 3.16, 41.22], [2.17, 3.15, 40.73], [4.07, 5.25, 38.67], [2.41, 3.11, 38.12], [5.16, 1.07, 38.12], [0.75, 0.96, 37.56], [2.66, 3.21, 35.53], [1.01, 1.07, 34.98], [3.76, 3.1, 34.98], [4.85, 2.99, 34.42], [1.27, 5.08, 32.38], [5.16, 3.04, 31.82], [2.39, 1.02, 31.88], [3.51, 1.01, 31.37], [5.33, 3.03, 29.13], [3.68, 0.96, 28.74], [0.97, 3.0, 28.65], [2.1, 2.96, 28.18], [1.32, 1.11, 44.63], [5.31, 7.22, 44.26], [2.5, 5.19, 44.29], [3.68, 5.19, 43.93], [5.42, 7.22, 41.7], [3.79, 5.19, 41.27], [1.04, 7.22, 41.22], [2.17, 7.22, 40.73], [4.07, 1.18, 38.67], [2.41, 7.17, 38.12], [5.16, 5.14, 38.12], [0.75, 5.03, 37.56], [2.66, 7.28, 35.53], [1.01, 5.14, 34.98], [3.76, 7.17, 34.98], [4.85, 7.06, 34.42], [1.27, 1.03, 32.39], [5.15, 7.13, 31.87], [2.4, 5.08, 31.89], [3.53, 5.09, 31.4], [5.44, 7.18, 29.34], [3.66, 5.07, 28.79], [0.99, 7.15, 28.71], [2.08, 7.13, 28.13]], "largest_force_eV_per_A": 0.077}, "notes_on_the_results": {"warnings": ["In the slab of SrCN₂, the elements' potentials have shifted from the bulk's by amounts that differ by 0.28 eV, and their mean places its edges."]}, "run_times": ["structure search with the learned potential PET-MAD and D3 (118 atoms): 285 s on 16 vCPUs (AMD EPYC).", "r²SCAN+rVV10 potentials and edges of a bulk crystal in our DFT code, 2 runs (4 to 10 atoms): 6 to 8 s each on 16 vCPUs (AMD EPYC).", "HSE06 band edges of a bulk crystal in our DFT code, 2 runs (4 to 10 atoms): 6 to 25 s each on 16 vCPUs (AMD EPYC, Intel Xeon).", "r²SCAN+rVV10 relaxation of a slab in our DFT code, 3 runs (48 to 118 atoms): 43 to 148 s each on 16 vCPUs (AMD EPYC, Intel Xeon).", "r²SCAN+rVV10 single point of a slab in our DFT code, 3 runs (48 to 118 atoms): 34 to 144 s each on 16 vCPUs (Intel Xeon)."]}